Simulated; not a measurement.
{"series": "Thermal ALD on Mo₅Si₃(110) from Mo((CH3)3CN)2(N(CH3)2)2", "what_changes": "the co-reactant", "about": "These values are gathered from the members' own records, and the series may have further members that aren't given here. A pair of members is compared in the methods that have both. The methods disagree on it if two put it in opposite orders, each by more than any stated margin, and it's otherwise too close to tell if one is within that margin. Signs are counted likewise. A percentage is null where the mean size is within the margin. Agreement between methods doesn't show that they're right.", "quantities": [{"quantity": "the width of the film's window of self-limited growth up to 400 °C, in K (25 for each temperature in it)", "methods_and_checks": ["Our own mean-field simulations of thermal ALD on one face of the film, every 25 °C from 50 to 650 °C, with rate constants from plane-wave DFT: rev-vdW-DF2's structures and vibrations, and each functional's single points. Doses are 10 Pa of the precursor for 2 s and 100 Pa of each co-reactant for 10 s. optB88-vdW is close kin to rev-vdW-DF2, and RPBE has no dispersion, which can give a molecule a false barrier to landing. The model has only the film's own surface and buries free carbon only where a quantity says so, so it can miss the decomposition that ends a real window. It assumes that by-products never return, so that an uphill cycle can run, that a dose of Si or B limits itself, and that just one layer of a compound film can react in a cycle, and mixes freely. It also assumes that H and a co-reactant's own species don't crowd the precursor's, though in DFT's layers they do. Many windows rest on that, so a note gives rev-vdW-DF2's value with shared crowding where it differs. Each cycle has its own list of steps, whose choice can change a carbon-bearing precursor's growth hundreds of times, and decide whether there is any. A full layer can jam, since a step's products need their whole size in it, which can give a false lack of growth. Growth can be very sensitive to those sizes: making one residue 7% smaller cut one cycle's a hundredfold, and giving fragments that differ only in H their own sizes, in place of one, moved some onsets by over 200 K, in several functionals alike. Growth counts as the film's where it's near its composition, the precursor doesn't go on depositing with its residues, and no one foreign solid stays favoured, with over one atom a nm² of its foreign elements on the face, through all the doses (in unlimited growth, the precursor's) of the last cycle, or of most of the last ones where they swing. One usually is after some dose, so a real film may be impure. Growth doesn't count as self-limited where a longer dose of the precursor, or of a co-reactant with Al or Zn, was found to raise the deposit steeply, to several layers. All four functionals put every checked deposition from a halide, a carbonyl or RuO4 too far uphill, by about half of its enthalpy's mean size, so a lack of growth, or etching, may be false even where they agree. This model missed our pass mark against published processes (70% of each outcome right, and temperatures within 50 K, better than guessing their median and 75% in order). So did an earlier version, whose cases guided its changes. It ran at its own doses, on flat faces, and is fitted to no case, but wasn't built blind to any. Growth counted, self-limited or not, at any temperature that the paper tried, unless one foreign solid stayed favoured. The figures are rev-vdW-DF2's. Its new cases are too few for a pass. Of 6 processes that grew the metal, it grew it in 3, but all of those are just old cases with one more dose. In 6 that grew an oxide or a nitride, it grew no metal, but nothing else either. For 7 precursors, its temperatures of decomposition were a mean 219 K from the published ones (42% of the absolute temperature; +162 K with its sign), or 120 K (23%; +40 K) if their carbon can become graphite, against 85 K for guessing their median. Many of the published ones are only upper bounds, and one is disputed. On the old cases, which are no test of the changes, it grew the metal in 19 of the 24 that did (RPBE in 4, and rev-vdW-DF2 in 2 if every adsorbate crowds every other), and wrongly in 3 of the 11 that didn't. It was off by 78 K (16%; +58 K) in 18 lowest reported temperatures of growth, against 47 K for guessing, and by 267 K (50%; +255 K) in 8 of decomposition, or 126 K (24%; +37 K) with graphite, against 86 K. Temperatures outside 50 to 650 °C count as those ends, and without graphite 9 of the 15 precursors didn't decompose below 650 °C. Most of the processes that grew the metal burn the ligands of Ru, Rh or Ir, and none confirms the model's growth from a chloride, or of a silicide or an aluminide. The model also missed our pass mark on published processes for Co, Cu, Ni, Pt, W and four nitrides, with no silicide or aluminide among them. They were listed beforehand, but the model was then changed after runs on closely related cycles, and a few weren't calculated. In rev-vdW-DF2 it grew the metal in 13 of 15 that did (7 if every adsorbate crowds every other, and 4 in RPBE), though two of those were only a Cu precursor's own decomposition. The count stayed at 13 until more of nitrogen's steps were added, which made it 14, but that came after these results had been seen, so the gain is no test. It grew the metal in just 2 of 12 more that had been set aside as poorer tests. It grew a conducting nitride in 2 of 10 that did, and only from 450 °C. Of 28 that gave an oxide, another nitride or nothing, it wrongly grew the conductor in 11 (4 with that crowding), and nothing in 14. With O₂ or O₃ as the only co-reactant, all 12 processes of Co, Cu, Ni and W really gave oxides, but it gave the metal in 7. It was off by a mean 122 K (23% of the absolute temperature; +89 K with its sign) in 11 lowest reported temperatures of growth, most of all on the nitrides, against 79 K for guessing their median. In 11 temperatures of decomposition, many only bounds and none on Cu or Ni, it was off by 264 K (51%; +264 K), or 135 K (26%; +84 K) with graphite, against 66 K. Those figures count as 650 °C the 2 that didn't grow below that, and the 7 that didn't decompose (1 with graphite)."], "members": [{"member": "Si2Cl6 and then H2", "note": "Any metal from the precursor by itself grows at this compound face's rates, though it would soon cover the face, so such growth may be false. The precursor's carbon has no sink in the model's main runs, so any that stays shuts the face, and limits the growth by assumption. A lack of deposition by the precursor alone, or a window's upper end, is therefore no sign that it's stable. In the other limit, if its carbon can also become graphite with no barrier, which may be too easy, the precursor alone first goes on depositing at 475 °C in rev-vdW-DF2. Only bare C atoms and chains become graphite, so any other fragments can jam the face, and delay that by over 100 K. Near or below the simulated amounts of N*, DFT's layers rebuild the face or react, so their saturation is unsure, and a real face may go on reacting.", "rev-vdW-DF2": 0.0, "r²SCAN+rVV10": 0.0, "optB88-vdW": 0.0, "RPBE": 0.0}, {"member": "Si2H6", "note": "Any metal from the precursor by itself grows at this compound face's rates, though it would soon cover the face, so such growth may be false. The precursor's carbon has no sink in the model's main runs, so any that stays shuts the face, and limits the growth by assumption. A lack of deposition by the precursor alone, or a window's upper end, is therefore no sign that it's stable. In the other limit, if its carbon can also become graphite with no barrier, which may be too easy, the precursor alone first goes on depositing at 475 °C in rev-vdW-DF2. Only bare C atoms and chains become graphite, so any other fragments can jam the face, and delay that by over 100 K. Near or below the simulated amounts of N*, DFT's layers rebuild the face or react, so their saturation is unsure, and a real face may go on reacting.", "rev-vdW-DF2": 0.0, "r²SCAN+rVV10": 0.0, "optB88-vdW": 0.0, "RPBE": 0.0}, {"member": "Si3H8", "note": "Any metal from the precursor by itself grows at this compound face's rates, though it would soon cover the face, so such growth may be false. The precursor's carbon has no sink in the model's main runs, so any that stays shuts the face, and limits the growth by assumption. A lack of deposition by the precursor alone, or a window's upper end, is therefore no sign that it's stable. In the other limit, if its carbon can also become graphite with no barrier, which may be too easy, the precursor alone first goes on depositing at 475 °C in rev-vdW-DF2. Only bare C atoms and chains become graphite, so any other fragments can jam the face, and delay that by over 100 K. Near or below the simulated amounts of N*, DFT's layers rebuild the face or react, so their saturation is unsure, and a real face may go on reacting.", "rev-vdW-DF2": 0.0, "r²SCAN+rVV10": 0.0, "optB88-vdW": 0.0, "RPBE": 0.0}, {"member": "SiCl4 and then H2", "note": "Any metal from the precursor by itself grows at this compound face's rates, though it would soon cover the face, so such growth may be false. The precursor's carbon has no sink in the model's main runs, so any that stays shuts the face, and limits the growth by assumption. A lack of deposition by the precursor alone, or a window's upper end, is therefore no sign that it's stable. In the other limit, if its carbon can also become graphite with no barrier, which may be too easy, the precursor alone first goes on depositing at 475 °C in rev-vdW-DF2. Only bare C atoms and chains become graphite, so any other fragments can jam the face, and delay that by over 100 K. Near or below the simulated amounts of N*, DFT's layers rebuild the face or react, so their saturation is unsure, and a real face may go on reacting.", "rev-vdW-DF2": 0.0, "r²SCAN+rVV10": 0.0, "optB88-vdW": 0.0, "RPBE": 0.0}, {"member": "SiH2Cl2", "note": "Any metal from the precursor by itself grows at this compound face's rates, though it would soon cover the face, so such growth may be false. The precursor's carbon has no sink in the model's main runs, so any that stays shuts the face, and limits the growth by assumption. A lack of deposition by the precursor alone, or a window's upper end, is therefore no sign that it's stable. In the other limit, if its carbon can also become graphite with no barrier, which may be too easy, the precursor alone first goes on depositing at 475 °C in rev-vdW-DF2. Only bare C atoms and chains become graphite, so any other fragments can jam the face, and delay that by over 100 K. Near or below the simulated amounts of N*, DFT's layers rebuild the face or react, so their saturation is unsure, and a real face may go on reacting.", "rev-vdW-DF2": 0.0, "r²SCAN+rVV10": 0.0, "optB88-vdW": 0.0, "RPBE": 0.0}, {"member": "SiH2I2", "note": "Any metal from the precursor by itself grows at this compound face's rates, though it would soon cover the face, so such growth may be false. The precursor's carbon has no sink in the model's main runs, so any that stays shuts the face, and limits the growth by assumption. A lack of deposition by the precursor alone, or a window's upper end, is therefore no sign that it's stable. In the other limit, if its carbon can also become graphite with no barrier, which may be too easy, the precursor alone first goes on depositing at 475 °C in rev-vdW-DF2. Only bare C atoms and chains become graphite, so any other fragments can jam the face, and delay that by over 100 K. Near or below the simulated amounts of N*, DFT's layers rebuild the face or react, so their saturation is unsure, and a real face may go on reacting.", "rev-vdW-DF2": 0.0, "r²SCAN+rVV10": 0.0, "optB88-vdW": 0.0, "RPBE": 0.0}, {"member": "SiH3CH3", "note": "Any metal from the precursor by itself grows at this compound face's rates, though it would soon cover the face, so such growth may be false. The precursor's carbon has no sink in the model's main runs, so any that stays shuts the face, and limits the growth by assumption. A lack of deposition by the precursor alone, or a window's upper end, is therefore no sign that it's stable. In the other limit, if its carbon can also become graphite with no barrier, which may be too easy, the precursor alone first goes on depositing at 475 °C in rev-vdW-DF2. Only bare C atoms and chains become graphite, so any other fragments can jam the face, and delay that by over 100 K.", "rev-vdW-DF2": 0.0, "r²SCAN+rVV10": 0.0, "optB88-vdW": 0.0, "RPBE": 0.0}, {"member": "SiH3Cl", "note": "Any metal from the precursor by itself grows at this compound face's rates, though it would soon cover the face, so such growth may be false. The precursor's carbon has no sink in the model's main runs, so any that stays shuts the face, and limits the growth by assumption. A lack of deposition by the precursor alone, or a window's upper end, is therefore no sign that it's stable. In the other limit, if its carbon can also become graphite with no barrier, which may be too easy, the precursor alone first goes on depositing at 475 °C in rev-vdW-DF2. Only bare C atoms and chains become graphite, so any other fragments can jam the face, and delay that by over 100 K. Near or below the simulated amounts of N*, DFT's layers rebuild the face or react, so their saturation is unsure, and a real face may go on reacting.", "rev-vdW-DF2": 0.0, "r²SCAN+rVV10": 0.0, "optB88-vdW": 0.0, "RPBE": 0.0}, {"member": "SiH3N(CH3)2", "note": "Any metal from the precursor by itself grows at this compound face's rates, though it would soon cover the face, so such growth may be false. At 425 to 450 °C in rev-vdW-DF2; 500 to 550 °C in r²SCAN+rVV10; 375 to 475 °C in optB88-vdW the deposit rises in step with the precursor's dose, though the precursor alone deposits almost nothing. That run has only the shared steps, and may crowd the precursor's own O, N or Si differently, so either result may be false. The precursor's carbon has no sink in the model's main runs, so any that stays shuts the face, and limits the growth by assumption. A lack of deposition by the precursor alone, or a window's upper end, is therefore no sign that it's stable. In the other limit, if its carbon can also become graphite with no barrier, which may be too easy, the precursor alone first goes on depositing at 475 °C in rev-vdW-DF2. Only bare C atoms and chains become graphite, so any other fragments can jam the face, and delay that by over 100 K. At 375 °C in optB88-vdW the cycles don't settle, but swing, and their mean is given. Such swings need the model's uniform layer, and may not be real.", "rev-vdW-DF2": 0.0, "r²SCAN+rVV10": 0.0, "optB88-vdW": 0.0, "RPBE": 0.0}, {"member": "SiH4", "note": "Any metal from the precursor by itself grows at this compound face's rates, though it would soon cover the face, so such growth may be false. The precursor's carbon has no sink in the model's main runs, so any that stays shuts the face, and limits the growth by assumption. A lack of deposition by the precursor alone, or a window's upper end, is therefore no sign that it's stable. In the other limit, if its carbon can also become graphite with no barrier, which may be too easy, the precursor alone first goes on depositing at 475 °C in rev-vdW-DF2. Only bare C atoms and chains become graphite, so any other fragments can jam the face, and delay that by over 100 K. Near or below the simulated amounts of N*, DFT's layers rebuild the face or react, so their saturation is unsure, and a real face may go on reacting.", "rev-vdW-DF2": 0.0, "r²SCAN+rVV10": 0.0, "optB88-vdW": 0.0, "RPBE": 0.0}, {"member": "SiH4 and then H2", "note": "Any metal from the precursor by itself grows at this compound face's rates, though it would soon cover the face, so such growth may be false. The precursor's carbon has no sink in the model's main runs, so any that stays shuts the face, and limits the growth by assumption. A lack of deposition by the precursor alone, or a window's upper end, is therefore no sign that it's stable. In the other limit, if its carbon can also become graphite with no barrier, which may be too easy, the precursor alone first goes on depositing at 475 °C in rev-vdW-DF2. Only bare C atoms and chains become graphite, so any other fragments can jam the face, and delay that by over 100 K. Near or below the simulated amounts of N*, DFT's layers rebuild the face or react, so their saturation is unsure, and a real face may go on reacting.", "rev-vdW-DF2": 0.0, "r²SCAN+rVV10": 0.0, "optB88-vdW": 0.0, "RPBE": 0.0}, {"member": "SiHCl3 and then H2", "note": "Any metal from the precursor by itself grows at this compound face's rates, though it would soon cover the face, so such growth may be false. The precursor's carbon has no sink in the model's main runs, so any that stays shuts the face, and limits the growth by assumption. A lack of deposition by the precursor alone, or a window's upper end, is therefore no sign that it's stable. In the other limit, if its carbon can also become graphite with no barrier, which may be too easy, the precursor alone first goes on depositing at 475 °C in rev-vdW-DF2. Only bare C atoms and chains become graphite, so any other fragments can jam the face, and delay that by over 100 K. Near or below the simulated amounts of N*, DFT's layers rebuild the face or react, so their saturation is unsure, and a real face may go on reacting.", "rev-vdW-DF2": 0.0, "r²SCAN+rVV10": 0.0, "optB88-vdW": 0.0, "RPBE": 0.0}], "agreement": {"margin": 25.0, "all methods but RPBE": {"on_each_member's_sign": {"agree": 0, "disagree": 0, "too_close_to_tell": 12}, "on_each_pair's_order": {"agree": 0, "disagree": 0, "too_close_to_tell": 66}}, "all methods": {"on_each_member's_sign": {"agree": 0, "disagree": 0, "too_close_to_tell": 12}, "on_each_pair's_order": {"agree": 0, "disagree": 0, "too_close_to_tell": 66}}, "r²SCAN+rVV10 against rev-vdW-DF2": {"on_each_member's_sign": {"agree": 0, "disagree": 0, "too_close_to_tell": 12}, "on_each_pair's_order": {"agree": 0, "disagree": 0, "too_close_to_tell": 66}, "mean_difference": 0.0, "mean_absolute_difference_as_percent_of_the_mean_size": null, "mean_absolute_difference_in_changes_between_members_as_percent_of_their_mean_size": null}, "optB88-vdW against rev-vdW-DF2": {"on_each_member's_sign": {"agree": 0, "disagree": 0, "too_close_to_tell": 12}, "on_each_pair's_order": {"agree": 0, "disagree": 0, "too_close_to_tell": 66}, "mean_difference": 0.0, "mean_absolute_difference_as_percent_of_the_mean_size": null, "mean_absolute_difference_in_changes_between_members_as_percent_of_their_mean_size": null}, "RPBE against rev-vdW-DF2": {"on_each_member's_sign": {"agree": 0, "disagree": 0, "too_close_to_tell": 12}, "on_each_pair's_order": {"agree": 0, "disagree": 0, "too_close_to_tell": 66}, "mean_difference": 0.0, "mean_absolute_difference_as_percent_of_the_mean_size": null, "mean_absolute_difference_in_changes_between_members_as_percent_of_their_mean_size": null}}}]}